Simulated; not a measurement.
{"material": "Pbcm CaNb₂O₄(010) on P3₁21 GeO₂(10-10)", "family": "junctions of semiconductors and insulators", "design": {"substrate": "GeO2 P3_121", "film": "CaNb2O4", "fit": 1}, "method": "One abrupt interface between two stoichiometric slabs in vacuum, at 0 K, with the film strained to the substrate. Indices are on the axes of each space group's standard setting. Each crystal was relaxed beforehand in r²SCAN+rVV10 in VASP. The learned potential PET-MAD ranked its faces and endings, and with D3 chose the arrangement, and but for magnetic metals and some other magnets set the film's thinning and inner displacements and each slab's far face, which DFT holds as they are. r²SCAN+rVV10 in our DFT code (PAW, 480 eV, dipole correction) relaxed up to 6 Å on each side of the interface, and the same atoms of each slab alone, for up to three pairs of endings. The values are those of the pair whose joined cell has the lowest energy in that DFT, once their unlike far faces are allowed for. The joined cells have the same atoms, and what one far face costs more than another is taken from single points of the same method, on slabs as wide as one repeat of the ending, which have those far faces, as the potential relaxed them, under the same top. Band edges are those of the unstrained bulk crystals in HSE06, plus any spin–orbit shift, lined up by the atoms' potentials in each slab's middle, and followed to the interface along any field there. The spin–orbit shifts of GeO₂ and CaNb₂O₄ are from r²SCAN in VASP.", "check_against_measurements": {"summary": "The valence offsets were compared with published measurements on 103 pairs, whatever face was measured, and the conduction offsets on 40, many of them derived from measured gaps. They were 0.91 and 0.93 eV off (root mean square). Half of the valence offsets were within 0.38 eV, but 19 missed by over 1 eV, and the worst by 3.9 eV. Sorted afterwards, those with a face that is said to be made neutral by a partly filled plane, or with a warning of a field, did no better than predicting no change, and those with a gap of over 6 eV were about 1.2 eV off. The work and the dipole are unchecked. About a fifth of the library was added after this comparison: most of its magnets, ordered alloys and semimetals, every crystal of over 24 atoms, and those with Pr, Nd or a noble gas.", "properties": {"valence offset": {"bar": "missed, with a mean error in a change of 0.92 eV, against a bar of 0.35 and 1.76 for predicting no change", "least_change_taken_as_resolved": "0.95 eV"}, "conduction offset": {"bar": "missed, with a mean error in a change of 0.70 eV, against a bar of 0.35 and 1.42 for predicting no change", "least_change_taken_as_resolved": "0.95 eV"}}}, "warnings": ["Only those faces of CaNb₂O₄ that have small cells were tried, so it may have one of lower energy.", "Nothing tests how far the two crystals would react in time, or whether this interface could be grown. Other faces, endings or oxygen contents can give very different values."], "caution": "Some of these results are doubtful; see the notes after them.", "substrate": {"formula": "GeO2", "space_group": "P3_121", "lattice_lengths_A": [4.927, 4.927, 5.651], "face": "(10-10)", "cells_in_the_ending": 1, "outer_planes_before_relaxing": "O, Ge at 0.4 Å, O at 0.7 Å, O at 1.7 Å", "on_the_relaxed_bare_face": "each element's outermost atom lies at a depth of 0.0 Å for O and 0.9 Å for Ge", "hse06_gap_eV": 5.43, "r2scan_rvv10_gap_without_spin_orbit_coupling_eV": 4.14, "spin_orbit_coupling_included": true, "bare_ionisation_energy_eV": 9.73, "bare_electron_affinity_eV": 4.29}, "film": {"formula": "CaNb2O4", "space_group": "Pbcm", "lattice_lengths_A": [5.048, 11.88, 5.831], "face": "(010)", "cells_in_the_ending": 1, "outer_planes_before_relaxing": "Ca, O₄ at 1.6 Å, Nb₄ at 2.9 Å (the cut goes through a plane of Ca₂, and leaves it partly filled, with Ca)", "on_the_relaxed_bare_face": "each element's outermost atom lies at a depth of 0.0 Å for Ca, 1.4 Å for O and 2.7 Å for Nb", "note": "The lattice lengths are the unstrained crystal's, and the bare levels the strained film's.", "hse06_gap_eV": 2.09, "r2scan_rvv10_gap_without_spin_orbit_coupling_eV": 1.5, "spin_orbit_coupling_included": true, "bare_ionisation_energy_eV": 2.08, "bare_electron_affinity_eV": -0.02}, "fit": "1 cell of CaNb₂O₄(010) on 1 of GeO₂(10-10), with [100] along [1-210], in 27.8 Å² and 101 atoms; the film is strained by −2.4% and −3.1% in the plane and +1.1% along its normal", "values": {"valence_offset_eV": 5.1, "conduction_offset_eV": 1.76, "work_of_separation_J_per_m2": 1.59, "shortest_distance_across_A": 1.84, "interface_dipole_eV": -2.57, "alignment": "staggered (type II), with the lower conduction edge in GeO₂ and the higher valence edge in CaNb₂O₄"}, "standard_errors": {"valence_offset_eV": 0.2, "conduction_offset_eV": 0.2, "interface_dipole_eV": 0.2}, "definitions": {"valence_offset_eV": "The film's valence edge less the substrate's.", "conduction_offset_eV": "The film's conduction edge less the substrate's.", "work_of_separation_J_per_m2": "The energy to part the interface into two relaxed slabs, with the film still strained.", "shortest_distance_across_A": "The shortest distance between an atom of the substrate and one of the film.", "interface_dipole_eV": "How far joining raises the film's levels against the substrate's, from where a common vacuum level puts them.", "standard_errors": "Rough allowances for tied endings, a field in a slab, charge in r²SCAN's bands or a semimetal's gap on the k-mesh. They aren't statistical, and leave out the method's own error."}, "search": ["the learned potential PET-MAD, with D3's dispersion, relaxed 64 placings of 4 pairs of endings, and has a work of separation of 1.75 J/m² for this one", "GeO₂ ends, before relaxing and in one cell of its face, in O, Ge at 0.4 Å, O at 0.7 Å, O at 1.7 Å", "CaNb₂O₄ ends, before relaxing and in one cell of its face, in Ca, O₄ at 1.6 Å, Nb₄ at 2.9 Å (the cut goes through a plane of Ca₂, and leaves it partly filled, with Ca)"], "other_endings": null, "bonding": "shortest distance across 1.84 Å (O–Ge, the film's atom first); contacts within 1.17 times their covalent radii and 0.7 Å of both atoms' shortest: O–Ge 3.6 per nm² at 1.84 Å, Ca–O 10.8 per nm² at 2.33–2.65 Å", "structure": {"cell_A": [[4.927, 0.0, 0.0], [0.0, 5.651, 0.0], [0.0, 0.0, 57.6]], "symbols": "O O Ge Ge O O O Ge O O O Ge Ge O O O Ge O O O Ge Ge O O O Ge O O O Ge Ge O O O Ge O O O Ge Ge O O O Ge O Ca O O O O Nb Nb Nb Nb O O O O Ca Ca O O O O Nb Nb Nb Nb O O O O Ca Ca O O O O Nb Nb Nb Nb O O O O Ca Ca O O O O Nb Nb Nb Nb O O O O Ca", "substrate_atoms": 45, "positions_from_the_learned_potential_A": [[1.28, 1.76, 6.67], [1.88, 4.44, 7.08], [3.36, 4.08, 7.81], [1.12, 0.38, 7.55], [4.4, 5.41, 7.93], [3.79, 2.59, 8.51], [1.83, 0.46, 9.23], [2.71, 1.86, 9.72], [1.73, 3.27, 10.09], [3.75, 1.38, 11.03], [4.37, 4.26, 11.39], [1.1, 3.77, 11.64], [3.56, 0.0, 12.09], [1.91, 5.16, 12.32], [1.3, 2.37, 12.67], [4.19, 0.49, 13.64], [0.26, 1.88, 13.99], [4.19, 3.28, 14.35], [1.3, 1.4, 15.31], [1.91, 4.26, 15.67], [3.56, 3.77, 15.9], [1.1, 0.0, 16.36], [4.37, 5.16, 16.59], [3.76, 2.37, 16.94], [1.73, 0.49, 17.91], [2.73, 1.88, 18.26], [1.73, 3.28, 18.61], [3.76, 1.4, 19.58], [4.37, 4.26, 19.93], [1.1, 3.77, 20.17], [3.56, 0.0, 20.62], [1.91, 5.16, 20.86], [1.3, 2.37, 21.21], [4.24, 0.43, 22.19], [0.29, 1.84, 22.51], [4.14, 3.13, 23.01], [1.29, 1.47, 23.9], [1.95, 4.38, 24.02], [3.5, 3.74, 24.47], [1.13, 0.01, 24.86], [4.34, 5.24, 25.01], [3.46, 2.75, 25.96], [1.66, 0.63, 26.45], [1.96, 2.34, 26.89], [1.0, 3.67, 26.55], [0.74, 2.08, 50.93], [4.85, 3.5, 49.51], [4.85, 0.66, 49.51], [2.39, 2.08, 49.52], [2.37, 4.9, 49.45], [4.01, 2.08, 48.21], [1.57, 0.66, 48.18], [1.57, 3.5, 48.18], [4.01, 4.9, 48.2], [2.38, 2.08, 46.88], [2.41, 4.9, 46.87], [4.83, 3.49, 46.84], [4.83, 0.67, 46.84], [0.84, 4.91, 45.24], [3.86, 2.08, 45.17], [4.78, 3.51, 43.55], [4.78, 0.65, 43.55], [2.31, 2.08, 43.52], [2.3, 4.91, 43.48], [0.67, 2.08, 42.23], [3.13, 0.67, 42.2], [3.12, 3.49, 42.2], [0.67, 4.91, 42.16], [2.3, 2.08, 40.91], [2.31, 4.91, 40.87], [4.78, 3.47, 40.84], [4.78, 0.69, 40.84], [3.86, 4.91, 39.23], [0.84, 2.08, 39.16], [4.85, 3.51, 37.54], [4.85, 0.65, 37.55], [2.39, 2.08, 37.52], [2.4, 4.91, 37.48], [4.03, 2.08, 36.23], [1.57, 0.67, 36.19], [1.58, 3.49, 36.19], [4.03, 4.91, 36.16], [2.4, 2.08, 34.9], [2.39, 4.91, 34.87], [4.85, 3.47, 34.84], [4.85, 0.69, 34.84], [0.84, 4.91, 33.23], [3.86, 2.08, 33.15], [4.81, 3.51, 31.57], [4.8, 0.68, 31.55], [2.31, 2.08, 31.51], [2.34, 4.93, 31.51], [0.69, 2.09, 30.19], [3.15, 0.68, 30.18], [3.15, 3.51, 30.21], [0.71, 4.92, 30.2], [2.32, 2.12, 28.73], [2.37, 4.91, 28.93], [4.77, 3.5, 28.98], [4.79, 0.68, 28.92], [4.16, 4.86, 27.29]], "relaxed_positions_A": [[1.28, 1.76, 6.67], [1.88, 4.44, 7.08], [3.36, 4.08, 7.81], [1.12, 0.38, 7.55], [4.4, 5.41, 7.93], [3.79, 2.59, 8.51], [1.83, 0.46, 9.23], [2.71, 1.86, 9.72], [1.73, 3.27, 10.09], [3.75, 1.38, 11.03], [4.37, 4.26, 11.39], [1.1, 3.77, 11.64], [3.56, 0.0, 12.09], [1.91, 5.16, 12.32], [1.3, 2.37, 12.67], [4.19, 0.49, 13.64], [0.26, 1.88, 13.99], [4.19, 3.28, 14.35], [1.3, 1.4, 15.31], [1.91, 4.26, 15.67], [3.56, 3.77, 15.9], [1.1, 0.0, 16.36], [4.37, 5.16, 16.59], [3.76, 2.37, 16.94], [1.73, 0.49, 17.91], [2.73, 1.88, 18.26], [1.73, 3.28, 18.61], [3.76, 1.4, 19.58], [4.37, 4.26, 19.93], [1.1, 3.77, 20.17], [3.56, 0.0, 20.62], [1.91, 5.16, 20.86], [1.3, 2.37, 21.21], [4.25, 0.43, 22.16], [0.32, 1.81, 22.54], [4.17, 3.11, 23.0], [1.32, 1.39, 23.9], [1.98, 4.37, 23.95], [3.51, 3.72, 24.46], [1.15, -0.07, 24.91], [4.33, 5.24, 24.97], [3.48, 2.75, 25.95], [1.62, 0.68, 26.45], [1.94, 2.39, 26.87], [1.04, 3.77, 26.45], [0.73, 2.14, 50.9], [4.84, 3.56, 49.48], [4.84, 0.72, 49.48], [2.39, 2.14, 49.49], [2.36, 4.96, 49.42], [4.01, 2.14, 48.18], [1.56, 0.72, 48.15], [1.56, 3.56, 48.15], [4.0, 4.96, 48.18], [2.37, 2.14, 46.85], [2.41, 4.96, 46.85], [4.82, 3.55, 46.82], [4.82, 0.73, 46.82], [0.84, 4.97, 45.21], [3.85, 2.14, 45.14], [4.77, 3.57, 43.53], [4.77, 0.71, 43.53], [2.3, 2.14, 43.5], [2.29, 4.97, 43.46], [0.67, 2.14, 42.21], [3.12, 0.73, 42.17], [3.12, 3.55, 42.17], [0.67, 4.96, 42.14], [2.29, 2.14, 40.88], [2.3, 4.97, 40.85], [4.77, 3.53, 40.82], [4.77, 0.75, 40.82], [3.85, 4.97, 39.2], [0.84, 2.14, 39.13], [4.84, 3.57, 37.52], [4.84, 0.71, 37.52], [2.39, 2.14, 37.49], [2.4, 4.97, 37.45], [4.02, 2.14, 36.2], [1.57, 0.73, 36.17], [1.57, 3.55, 36.17], [4.02, 4.97, 36.13], [2.4, 2.14, 34.88], [2.39, 4.97, 34.84], [4.84, 3.53, 34.81], [4.84, 0.75, 34.81], [0.84, 4.97, 33.2], [3.85, 2.14, 33.13], [4.8, 3.57, 31.53], [4.8, 0.73, 31.52], [2.32, 2.14, 31.46], [2.32, 4.98, 31.48], [0.68, 2.15, 30.15], [3.15, 0.73, 30.15], [3.15, 3.57, 30.18], [0.7, 4.97, 30.16], [2.31, 2.18, 28.66], [2.37, 4.96, 28.88], [4.77, 3.56, 28.91], [4.78, 0.74, 28.87], [4.13, 4.93, 27.29]], "largest_force_eV_per_A": 0.071}, "notes_on_the_results": {"warnings": ["Alone, the slab of GeO₂ has states deep in its gap, as a face that isn't fully reconstructed does. Its bare levels, the dipole and the work may therefore be far from a real surface's, and so may the line-up where the crystals hardly bond.", "In the slab of CaNb₂O₄, the elements' potentials have shifted from the bulk's by amounts that differ by 0.28 eV, and their mean places its edges.", "Alone, the slab of CaNb₂O₄ has states deep in its gap, as a face that isn't fully reconstructed does. Its bare levels, the dipole and the work may therefore be far from a real surface's, and so may the line-up where the crystals hardly bond.", "In r²SCAN's narrower gaps the two crystals' bands overlap, so charge that passes between them may make the offsets too small.", "Alone, the slab of GeO₂ has rearranged, moving an atom of Ge by 1.6 Å. Its bare levels are that slab's, and the work is measured against it.", "The comparison with measurements ranked the pairs of endings by their works of separation less the learned potential's costs of cutting their faces, and wasn't repeated with this ranking."], "why_null": "Values of other_endings that aren't known to be sound are left out."}, "run_times": ["structure search with the learned potential PET-MAD and D3 (101 atoms): 379 s on 16 vCPUs (AMD EPYC).", "r²SCAN+rVV10 potentials and edges of a bulk crystal in our DFT code, 2 runs (9 to 28 atoms): 4 to 12 s each on 16 vCPUs (AMD EPYC, Intel Xeon).", "HSE06 band edges of a bulk crystal in our DFT code (9 atoms): 9 s on 16 vCPUs (AMD EPYC).", "HSE06 band edges of a bulk crystal in our DFT code (28 atoms): 9 s on 60 vCPUs (AMD EPYC).", "r²SCAN+rVV10 relaxation of a slab in our DFT code, 4 runs (56 to 101 atoms): 322 to 1,996 s each on 16 vCPUs (AMD EPYC, Intel Xeon).", "r²SCAN+rVV10 single point of a slab in our DFT code, 4 runs (56 to 101 atoms): 106 to 781 s each on 16 vCPUs (Intel Xeon).", "r²SCAN+rVV10 relaxation of a slab in our DFT code, 3 runs (45 to 101 atoms): 30 to 1,167 s each on 16 vCPUs (Intel Xeon).", "r²SCAN+rVV10 single point of a slab in our DFT code, 3 runs (45 to 101 atoms): 16 to 91 s each on 16 vCPUs (AMD EPYC, Intel Xeon).", "r²SCAN+rVV10 single points of two or three slabs that differ in their far faces, for the ranking, in our DFT code (56 atoms): 436 s on 16 vCPUs (Intel Xeon).", "r²SCAN+rVV10 single points of two or three slabs that differ in their far faces, for the ranking, in our DFT code (45 to 54 atoms): 182 s on 16 vCPUs (Intel Xeon).", "HSE06 band edges of GeO₂, at listed points and over the zone, in our DFT code (9 atoms): 12 s on 16 vCPUs (Intel Xeon).", "HSE06 band edges of CaNb₂O₄, at listed points and over the zone, in our DFT code (28 atoms): 26 s on 16 vCPUs (AMD EPYC)."]}